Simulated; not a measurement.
{"material": "amorphous Ge₂₉Si₁₀S₄₀.₃Se₂₀.₇", "family": "chalcogenide glasses", "design": {"Ge": 29, "As": 0, "Sb": 0, "Si": 10, "Ga": 0, "chalcogens": {"S": 66, "Se": 34}}, "nominal_atomic_percent": {"Ge": 29, "Si": 10, "S": 40.26, "Se": 20.74}, "method": "One small cell of this glass, which a learned potential quenched from the melt. r²SCAN-D3 in the DFT code relaxed the atoms without spin, in a cell whose volume the potential had set, and HSE06 was run on the result. A gap lies between a cell's highest filled and lowest empty levels at Γ. The gap without tail states leaves about four orbitals per hundred atoms out of each band. The formation energy is from the elements' crystals, with no correction. The quench is many orders of magnitude faster than any real melt's, and the glass has no hydrogen or pores, so a deposited film may be denser or lighter. This composition may crystallise or unmix when it is really melted. In tests r²SCAN-D3 lowered the potential's resting cells by 20 to 75 meV/atom, so the potential's structures are approximate.", "check_against_measurements": "None of these values has been checked against measurements.", "atoms_in_the_cell": {"Ge": 23, "S": 32, "Se": 17, "Si": 8}, "shows_crystalline_order": false, "formation_energy_ev_per_atom": -0.325, "r2scan_gap_ev": 1.315, "r2scan_gap_without_tail_states_ev": 1.956, "hse06_gap_ev": 1.842, "hse06_gap_without_tail_states_ev": 2.54, "relaxation": {"converged": true, "steps": 14, "energy_change_ev": -1.51, "largest_force_left_ev_per_angstrom": 0.035}, "structure_from_the_learned_potential": {"cubic_cell_side_angstrom": 13.024, "positions_angstrom": {"Ge": [[1.795, 1.351, 5.766], [0.83, 10.204, 10.432], [10.662, 8.683, 5.227], [4.702, 6.057, 5.404], [8.941, 10.938, 0.655], [1.423, 4.081, 6.407], [8.423, 4.168, 1.355], [11.753, 9.542, 0.404], [0.892, 3.144, 9.405], [10.383, 11.33, 10.251], [10.744, 5.34, 11.968], [3.991, 9.301, 12.426], [6.779, 6.733, 10.995], [0.556, 7.153, 2.395], [2.396, 2.9, 2.405], [10.576, 0.663, 0.387], [0.649, 5.524, 12.198], [4.171, 0.763, 0.067], [5.22, 5.069, 1.692], [11.735, 1.716, 9.797], [3.554, 12.705, 3.353], [7.637, 4.344, 11.019], [0.92, 7.136, 5.318]], "S": [[7.449, 10.102, 2.089], [12.2, 6.843, 11.151], [8.332, 5.737, 7.678], [5.836, 10.738, 12.13], [0.139, 5.548, 3.933], [1.454, 8.67, 3.78], [11.56, 7.733, 1.702], [4.278, 3.126, 0.956], [9.464, 6.745, 4.594], [5.612, 12.988, 1.904], [12.205, 4.089, 0.087], [2.946, 11.284, 6.707], [9.802, 4.258, 10.301], [7.413, 1.619, 4.451], [10.072, 2.995, 6.273], [2.287, 8.845, 9.343], [9.11, 8.988, 6.965], [0.779, 9.851, 12.643], [12.822, 4.502, 7.961], [11.982, 9.928, 9.333], [3.95, 9.903, 1.686], [7.515, 2.922, 12.796], [5.465, 0.811, 7.257], [12.196, 0.457, 7.862], [8.485, 12.843, 12.714], [2.095, 12.031, 10.046], [6.999, 4.739, 2.964], [8.771, 0.08, 7.63], [5.626, 4.208, 6.172], [5.276, 10.683, 8.858], [3.638, 1.94, 4.283], [1.908, 6.493, 0.746]], "Se": [[6.543, 3.122, 9.308], [12.069, 12.903, 11.479], [9.758, 9.383, 12.013], [2.713, 6.378, 6.813], [10.737, 0.16, 4.586], [5.328, 6.828, 12.971], [2.256, 4.535, 10.819], [2.102, 0.487, 1.446], [5.123, 6.511, 9.142], [9.051, 6.25, 0.35], [2.73, 2.401, 7.908], [10.263, 3.173, 2.576], [6.502, 11.259, 5.397], [12.358, 7.804, 6.846], [6.074, 7.956, 5.515], [3.663, 5.865, 3.301], [11.018, 11.394, 1.816]], "Si": [[9.512, 2.078, 4.421], [3.155, 10.698, 8.776], [8.186, 7.273, 6.182], [4.998, 11.766, 7.032], [7.218, 0.291, 6.129], [5.696, 10.946, 1.189], [10.506, 0.947, 6.714], [6.36, 4.975, 8.017]]}}, "structure_relaxed_by_dft": {"cubic_cell_side_angstrom": 13.024, "positions_angstrom": {"Ge": [[1.575, 1.548, 5.664], [0.868, 10.196, 10.274], [10.279, 8.925, 5.167], [4.56, 5.962, 5.414], [9.353, 11.223, 0.965], [1.287, 3.989, 6.456], [8.299, 4.205, 1.389], [11.999, 9.548, 0.268], [0.656, 3.05, 9.37], [10.541, 11.647, 10.292], [10.7, 5.304, 12.029], [4.203, 9.156, 12.918], [6.729, 6.829, 10.852], [0.582, 7.106, 2.275], [2.21, 2.767, 2.37], [11.393, 0.67, 0.685], [0.643, 5.398, 12.144], [4.482, 0.878, 0.019], [5.074, 5.053, 1.663], [11.531, 1.687, 9.819], [3.548, 12.643, 3.193], [7.538, 4.415, 11.022], [0.609, 7.243, 5.213]], "S": [[7.879, 10.281, 2.303], [12.175, 6.722, 11.115], [8.132, 5.742, 7.714], [5.996, 10.67, 12.353], [12.936, 5.623, 3.793], [1.472, 8.623, 3.652], [11.636, 7.772, 1.534], [4.025, 3.205, 0.855], [9.18, 6.89, 4.589], [5.68, 0.021, 1.976], [12.208, 4.016, 0.096], [2.96, 11.222, 6.581], [9.718, 4.252, 10.396], [7.412, 1.667, 4.425], [10.154, 2.993, 6.2], [2.247, 8.775, 9.205], [8.817, 9.084, 7.056], [1.007, 9.733, 12.48], [12.71, 4.509, 7.917], [11.941, 10.056, 9.338], [4.462, 9.769, 2.169], [7.341, 2.998, 12.82], [5.445, 0.724, 7.156], [12.148, 0.435, 7.855], [9.049, 0.233, 0.322], [2.19, 11.973, 9.943], [6.833, 4.686, 2.956], [8.772, 13.017, 7.437], [5.336, 4.11, 6.315], [5.309, 10.584, 8.718], [3.504, 1.882, 4.228], [1.948, 6.436, 0.639]], "Se": [[6.643, 2.996, 9.323], [12.371, 12.926, 11.478], [9.922, 9.761, 12.107], [2.434, 6.228, 6.644], [10.814, 0.217, 4.455], [5.639, 6.857, 0.151], [2.182, 4.348, 10.766], [2.231, 0.429, 1.126], [4.894, 6.297, 9.282], [9.05, 6.235, 0.425], [2.576, 2.371, 7.951], [10.157, 3.31, 2.575], [6.442, 11.272, 5.178], [12.162, 7.993, 6.743], [5.796, 7.911, 5.648], [3.483, 5.603, 3.334], [11.597, 11.277, 1.898]], "Si": [[9.497, 2.094, 4.383], [3.188, 10.595, 8.644], [8.003, 7.327, 6.259], [5.02, 11.674, 6.894], [7.194, 0.261, 6.014], [6.02, 10.956, 1.406], [10.523, 0.924, 6.623], [6.218, 4.891, 8.119]]}}, "run_times": ["a learned potential's quench at 0.5 K/ps in LAMMPS, 4 melts to a run, 4 runs (400 atoms): 6,481 to 8,647 s each on 4 vCPUs (AMD EPYC).", "a learned potential's quench of 6 small cells in LAMMPS (80 atoms): 284 s on 4 vCPUs (AMD EPYC).", "r²SCAN-D3 relaxation, 6 runs (79 to 82 atoms): 70 to 282 s each on 16 vCPUs (AMD EPYC).", "r²SCAN-D3 single point, 6 runs (79 to 82 atoms): 8 to 25 s each on 16 vCPUs (AMD EPYC, Intel Xeon).", "HSE06 single point, 6 runs (79 to 82 atoms): 19 to 33 s each on 16 vCPUs (AMD EPYC)."]}